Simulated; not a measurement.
{"formula": "Lu2PtSi", "space_group": "Amm2", "property": "orbital make-up of the electronic states", "method": {"name": "r²SCAN, with Löwdin's projections of the states", "program": "our DFT code", "known_error": "In our tests on 61 crystals, our DFT code and VASP agreed within 0.05 eV on a centre and 1 point on a share nine times in ten, but another choice of orbitals often changes a share by 10 to 60% of itself, and typically moves a centre by 0.1 eV, or by 0.3 for an early metal's d and 0.7 for a metal's p."}, "notes": ["Our DFT code projects the states on free atoms' orbitals, made orthogonal by Löwdin's method, and our own script averages over energy, so counts and shares are approximate.", "A shell's centre is the mean energy of the middle 80% of its filled states, over all its element's atoms, and its marks are the means around their 10% and 90% points. Its count includes its share of the bonds, so a formally empty shell has one too.", "Energies are from the Fermi level, and states are counted down to −12 eV, or −17 for Lu 5d and Si 3p. A shell may have gaps between its marks, so its centre is a mean and needn't be a level. Weight in a distant band can pull a mark far out, and the centre too.", "Densities of states are of both spins, and are converged to about 5%, except beside narrow peaks and in dips. Those at the Fermi level are averaged over about 0.1 eV, so beside a steep edge they take in its tail.", "The rest of the states lies in shells that aren't named, such as most elements' outer s, or in no orbital, as between the atoms. Most metals' empty p shells aren't projected on, so their neighbours' counts and shares take in part of that weight.", "The d shell of Lu is wide enough to take in part of the neighbours' states, so its weight in the filled states and at the Fermi level can be too high.", "r²SCAN puts Lu's filled 4f levels too high, so their centre is too shallow.", "These states are calculated without spin–orbit coupling, which would split Lu 4f and Pt 5d."], "values": {"filled_shells": {"Lu 5d": {"electrons_per_atom": 2.1, "centre_eV": -2.55, "lower_mark_eV": -6.4, "upper_mark_eV": -0.3}, "Lu 4f": {"electrons_per_atom": 14.0, "centre_eV": -4.69, "lower_mark_eV": -4.8, "upper_mark_eV": -4.6}, "Pt 5d": {"electrons_per_atom": 8.9, "centre_eV": -3.7, "lower_mark_eV": -4.8, "upper_mark_eV": -2.2}, "Si 3p": {"electrons_per_atom": 3.2, "centre_eV": -2.57, "lower_mark_eV": -5.2, "upper_mark_eV": -0.4}}, "states_at_the_fermi_level_per_eV_per_atom": 0.57, "mean_states_per_eV_per_atom_in_ranges_from_the_fermi_level": {"−1.5 to 0 eV": 0.65, "−0.3 to 0 eV": 0.71, "0 to 0.3 eV": 0.43, "0 to 1.5 eV": 0.51}, "shares_at_the_fermi_level_percent": {"Lu 5d": 49, "Si 3p": 25, "Pt 5d": 9, "the rest": 16}, "states_at_the_fermi_level_per_eV_per_atom_of_its_element": {"Lu 5d": 0.56, "Lu 4f": 0.005, "Pt 5d": 0.21, "Si 3p": 0.57}}, "structure": {"cell": {"a": 4.124, "b": 3.849, "c": 10.437}, "sites": [["Lu", "2a", 0, 0, 0], ["Lu", "2b", 0.5, 0, 0.2843], ["Pt", "2a", 0, 0, 0.7202], ["Si", "2b", 0.5, 0, 0.5653]], "relaxed_in": "r²SCAN", "starting_structure": "a guess, made by putting other elements into another crystal's structure, and relaxing or resizing it with learned potentials"}, "ground_state": {"method": "r²SCAN", "program": "our DFT code", "energy_above_hull_meV_per_atom": 2, "magnetic_order": "none"}, "notes_on_the_results": {"notes": ["Within 1.5 eV of the Fermi level the density of states, per eV and atom and averaged over about 0.1 eV, is highest (0.80) at +1.05 eV. Within 1.5 eV of the Fermi level it is lowest (0.26) at +0.65 eV."]}, "run_times": {"this_property": ["Our DFT code, r²SCAN single point with density of states (4 atoms, 900 k-points, 5,184-point k-mesh for the density of states): 51 s on 16 vCPUs (Intel Xeon)."]}}